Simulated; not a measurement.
{"film": "amorphous In–Ga oxide (In:Ga = 1:5)", "defect": "an added H₂ molecule", "series": "H₂ molecules in amorphous In–Ga oxide (In:Ga = 1:5), from site to site", "method": "Plane-wave PAW DFT in our DFT code, at the one k-point (¼, ¼, ¼) and at the film's own fixed lattice. r²SCAN found the structures, with the middle of a smooth cutoff at 330 eV in the searches and then at 540 eV. HSE06, DD-PBE0 and HISS are single points at those structures, at 510 eV. DD-PBE0 has 1/ε∞ = 0.298 of exact exchange, by the film's calculated ε∞, and HISS is a double range-separated hybrid. An even number of electrons was relaxed without spin, and then tested for a lower magnetic state in r²SCAN, but in the hybrids only at saddles with a narrow gap. \"HSE06, relaxed\" is no single point, but has each structure converged again in HSE06. At each charge DFT relaxed starting structures about the site, and for a full shell that stayed there a learned potential proposed more. The lowest form at the site was taken, which needn't be the lowest in the cell. Where hops were searched, it then settled, step by step, into any lower minimum that it reaches with its electrons kept, either over less than 0.2 eV or, if that minimum is no hop away, by a way no higher than its lowest hop. Values are for the settled form unless they say otherwise. Only intact H₂ was searched, and a split pair may lie lower. Its turning is treated as a harmonic vibration, which is crude in a wide void. A hop moves an O or H by over 1.5 Å to another site, or changes what an H is bonded to. It keeps any trapped electrons at every minimum and saddle on its way, and in r²SCAN has a barrier back of at least 0.15 eV. Its barrier is r²SCAN's highest saddle over the start, with no zero-point energy or correction for images. Where it has several, those within 0.1 eV of that one were tested too, and some lower ones, as where its prefactor is large. Its rate adds the waiting time over any of them that lengthens the wait by a quarter or more in some method. An untested one may still be the slowest. A rate is along that one way, and counts no time in any minimum but the start. A hop's end may fall further. A single hop may be undone, so these aren't the activation energies of diffusion. Climbing-image nudged elastic bands (NEBs) ran towards the likeliest neighbouring minima. A saddle was sought at each hump, and any that converged was relaxed down both sides, until saddles, or NEBs with no hump, joined the two ends, or a few rounds had run. The lowest hops found are given, with each sort of end in turn. Rates are from harmonic transition-state theory with quantum modes and no thermal expansion, times Skodje and Truhlar's tunnelling factor for a parabolic barrier. A prefactor is one saddle's rate divided by exp(−barrier/kT), so it includes the zero-point energy, which the barrier leaves out. Every method's rate has r²SCAN's prefactor, in which any other mode within 15 cm⁻¹ of zero counts as 15. The modes are the whole cell's, at the lower cutoff. Structures and charges are r²SCAN's. In, Ga and Zn count as bonded to O within 2.65, 2.35 and 2.5 Å, and to H within 2.45, 2.2 and 2.25. A bond to O is broken or made if it passes that by 0.15 Å on both sides. Coordinates are in Å from the O, the vacant site, the H or the middle of two H.", "film's_making": "The film is modelled by 8 cubic, periodic and stoichiometric cells of 180 atoms, with no surface and no hydrogen of their own. A learned potential cooled each from a melt, at 10 K/ps from 1,900 to 700 K, at no pressure. r²SCAN relaxed the cells to zero pressure, though a cube keeps a shear stress of about 1 GPa, and aged them: it put a vacancy (neutral, and +2) or a proton at each O, or a hydride beside each metal atom, relaxed, undid that and relaxed again, and kept any form that was over 0.04 eV lower with no O–O or metal–metal bond. A wider search can still find lower ones. A sputtered or ALD film isn't made so, and its structure may differ.", "known_errors": "At 34 sites r²SCAN's search was repeated with twice the effort and another seed. Of their 50 lowest barriers, 37 stayed within 0.05 eV. The rest moved by a median of 24%, and three several-fold, mostly as the defect began in another form. At the full cutoff and with opposite finite differences, 12 hops' r²SCAN prefactors moved by 0.08 of a decade (root mean square; 20%), but the harmonic approximation itself wasn't tested. Converged again in cells eight times as large, in r²SCAN at the lower cutoff, 61 barriers moved by 0.10 eV (root mean square; 12% of their mean), and most where the defect rearranges the film widely. Nine more had saddles whose filled level lay over r²SCAN's conduction edge or within 0.3 eV of it, and at least four of those ionised. Even with their electrons kept at the defect, the nine fell by 25% on average (17% in HSE06 at those structures), and two by over 75%. At the same structures, 31 r²SCAN barriers differed in VASP by 0.05 eV (root mean square; 6%). Against the RPA at the same structures, 36 barriers of defects with H were on average 12% lower in r²SCAN, and 7 to 8% in HSE06 and DD-PBE0, while HISS's scattered by 12%. For 24 of bare vacancies, the root mean square difference was 5% in HSE06 and DD-PBE0, 10% in r²SCAN and 14% in HISS.", "lab_check": "We found no measured barrier or rate that is known to be this defect's, so these values are unchecked. Models of films' anneals and transistors' drift that were built on like calculations have missed their tests against measurements.", "cell": {"atoms": "In12 Ga60 O108", "side_Å": 12.96, "film's_density_g/cm³": 5.5}, "site": "cell 5, site 79, an O that was chosen beside its cell's widest void", "charges": [{"charge": "0", "start": {"hydrogen_is": "H₂", "hydrogen": [{"nearest_O_Å": 2.272, "other_H_Å": 0.745, "Bader_charge_e": -0.05}, {"nearest_O_Å": 2.322, "other_H_Å": 0.745, "Bader_charge_e": 0.03}]}, "search": "66 relaxations at neighbouring places, 33 NEBs and 37 saddles", "hops": [{"hop": "from H₂ to one H on metal and a hydroxyl", "saddles_on_the_way": 3, "H_moves_Å": [4.02, 1.15], "film's_change": {"furthest_move": "Ga by 1.04 Å", "move_over_0.5_Å": "3 Ga and 2 O", "bonds_broken": "1 In–O and 3 Ga–O", "bonds_made": "2 Ga–O"}, "saddle": {"its_unstable_mode_moves_most": "H", "hydrogen": [{"nearest_O_Å": 1.264, "next_O_Å": 2.74, "between_those_O_Å": 2.78, "nearest_O's_metals": "Ga at 1.83 Å (4 O), Ga at 1.90 Å (4 O)", "other_H_Å": 0.964, "Bader_charge_e": 0.37}, {"nearest_O_Å": 2.223, "its_metals": "In at 1.97 Å (4 O)", "other_H_Å": 0.964, "Bader_charge_e": -0.37}], "atoms_within_3.5_Å_of_the_moving_H_xyz": "H 0.00 0.00 0.00; H 0.04 0.88 0.39; O -0.03 -1.22 -0.35; In 1.08 0.10 1.87; Ga 0.34 -1.11 -2.13; Ga -1.31 -1.83 0.91; O -0.42 -1.25 2.41; O 0.87 0.59 -2.70; O -2.84 -0.87 0.54; O 2.87 -0.47 1.01; In -2.97 0.78 -0.82; O -1.74 1.13 -2.44; O 2.69 1.87 -0.46; O -2.35 2.28 0.59; O 1.44 2.08 2.31", "imaginary_wavenumber_cm⁻¹": 780}, "end": {"hydrogen_is": "one H on metal and a hydroxyl", "hydrogen": [{"nearest_O_Å": 0.99, "next_O_Å": 1.94, "between_those_O_Å": 2.87, "nearest_O's_metals": "Ga at 1.88 Å (4 O), Ga at 2.00 Å (4 O)", "other_H_Å": 3.209, "Bader_charge_e": 0.64}, {"nearest_O_Å": 2.658, "its_metals": "In at 1.77 Å (4 O)", "other_H_Å": 3.209, "Bader_charge_e": -0.42}]}, "end_over_the_start_eV": {"r²SCAN": 0.25, "HSE06": 0.23, "DD-PBE0": 0.26, "HISS": 0.32, "HSE06, relaxed": 0.23}, "barrier_eV": {"r²SCAN": 0.84, "HSE06": 0.87, "DD-PBE0": 0.9, "HISS": 0.98, "HSE06, relaxed": 0.87}, "barrier's_range_across_methods": {"eV": 0.14, "percent_of_their_mean": 16}, "zero-point_change_eV": -0.06, "other_saddles_that_slow_it": [{"over_r²SCAN's_highest_eV": {"r²SCAN": -0.06, "HSE06": -0.09, "DD-PBE0": -0.1, "HISS": -0.08}, "imaginary_wavenumber_cm⁻¹": 470, "zero-point_change_eV": 0.0, "prefactor_THz": {"100 °C": 13.0, "250 °C": 14.0, "400 °C": 14.0}}], "rates": {"100 °C": {"prefactor_THz": 130.0, "log10_of_the_rate_per_second": {"r²SCAN": 2.4, "HSE06": 2.2, "DD-PBE0": 1.7, "HISS": 0.6, "HSE06, relaxed": 2.2}, "range_in_decades": 1.8, "H's_rate_over_D's": 1.7}, "250 °C": {"prefactor_THz": 61.0, "log10_of_the_rate_per_second": {"r²SCAN": 5.4, "HSE06": 5.2, "DD-PBE0": 4.9, "HISS": 4.1, "HSE06, relaxed": 5.2}, "range_in_decades": 1.3, "H's_rate_over_D's": 1.7}, "400 °C": {"prefactor_THz": 40.0, "log10_of_the_rate_per_second": {"r²SCAN": 7.0, "HSE06": 6.9, "DD-PBE0": 6.6, "HISS": 6.0, "HSE06, relaxed": 6.9}, "range_in_decades": 1.0, "H's_rate_over_D's": 1.7}}, "notes": ["Its rates, and H's over D's (in r²SCAN), count the other saddle given too, while the barrier and the prefactor beside them are those of r²SCAN's highest alone. A height over it is from single points at both saddles, as the search left them, with spin tested only at a narrow gap. Relaxed HSE06 takes HSE06's."]}, {"hop": "H₂ moves to another place", "saddles_on_the_way": 1, "H_moves_Å": [4.24, 4.26], "film's_change": {"furthest_move": "O by 0.40 Å"}, "saddle": {"its_unstable_mode_moves_most": "H", "hydrogen": [{"nearest_O_Å": 1.911, "other_H_Å": 0.743, "Bader_charge_e": 0.06}, {"nearest_O_Å": 2.009, "its_metals": "In at 2.33 Å (5 O)", "other_H_Å": 0.743, "Bader_charge_e": -0.08}], "atoms_within_3.5_Å_of_the_moving_H_xyz": "H 0.00 0.00 0.00; H 0.11 0.72 -0.14; O -1.61 -1.07 0.54; Ga -1.77 -0.57 -1.23; O 1.53 -0.55 1.64; In -0.40 -0.25 2.28; O -0.64 0.44 -2.27; Ga 2.40 0.14 0.21; O 1.58 1.90 0.17; O 2.62 -1.29 -0.95; O 1.95 1.07 -2.29; Ga 0.87 -0.29 -3.08; O -0.13 1.79 2.73; O -2.85 1.00 -1.32; Ga -1.50 2.14 -2.11; Ga 1.03 2.73 1.72", "imaginary_wavenumber_cm⁻¹": 359}, "end": {"hydrogen_is": "H₂", "hydrogen": [{"nearest_O_Å": 2.144, "other_H_Å": 0.747, "Bader_charge_e": -0.02}, {"nearest_O_Å": 2.212, "other_H_Å": 0.747, "Bader_charge_e": 0.01}]}, "end_over_the_start_eV": {"r²SCAN": 0.18, "HSE06": 0.17, "DD-PBE0": 0.18, "HISS": 0.18, "HSE06, relaxed": 0.17}, "barrier_eV": {"r²SCAN": 0.94, "HSE06": 0.9, "DD-PBE0": 0.89, "HISS": 0.87, "HSE06, relaxed": 0.91}, "barrier's_range_across_methods": {"eV": 0.07, "percent_of_their_mean": 8}, "zero-point_change_eV": 0.05, "rates": {"100 °C": {"prefactor_THz": 0.47, "log10_of_the_rate_per_second": {"r²SCAN": -1.0, "HSE06": -0.5, "DD-PBE0": -0.4, "HISS": -0.1, "HSE06, relaxed": -0.6}, "range_in_decades": 0.9, "H's_rate_over_D's": 1.1}, "250 °C": {"prefactor_THz": 0.64, "log10_of_the_rate_per_second": {"r²SCAN": 2.8, "HSE06": 3.1, "DD-PBE0": 3.2, "HISS": 3.4, "HSE06, relaxed": 3.1}, "range_in_decades": 0.7, "H's_rate_over_D's": 1.2}, "400 °C": {"prefactor_THz": 0.74, "log10_of_the_rate_per_second": {"r²SCAN": 4.8, "HSE06": 5.1, "DD-PBE0": 5.2, "HISS": 5.3, "HSE06, relaxed": 5.1}, "range_in_decades": 0.5, "H's_rate_over_D's": 1.3}}}, {"hop": "from H₂ to one H on metal and a hydroxyl", "saddles_on_the_way": 3, "H_moves_Å": [0.99, 0.82], "film's_change": {"furthest_move": "Ga by 0.96 Å", "move_over_0.5_Å": "2 Ga and 2 O", "bonds_broken": "3 Ga–O", "bonds_made": "3 Ga–O"}, "saddle": {"its_unstable_mode_moves_most": "O", "hydrogen": [{"nearest_O_Å": 1.192, "next_O_Å": 2.6, "between_those_O_Å": 3.04, "nearest_O's_metals": "Ga at 1.84 Å (4 O), Ga at 1.89 Å (5 O)", "other_H_Å": 1.028, "Bader_charge_e": 0.44}, {"nearest_O_Å": 2.204, "its_metals": "In at 1.97 Å (5 O)", "other_H_Å": 1.028, "Bader_charge_e": -0.42}], "moving_O's_metals": "Ga at 1.84 Å (4 O), Ga at 1.89 Å (5 O)", "atoms_within_3.5_Å_of_the_moving_O_xyz": "O 0.00 0.00 0.00; H -1.07 -0.52 0.13; Ga 0.04 0.88 1.61; Ga 0.75 0.75 -1.57; H -1.94 -0.92 0.47; Ga 1.61 -1.93 -0.25; O 1.25 -1.00 -2.03; O 1.53 2.15 -0.55; O 0.68 -2.51 1.18; O -0.87 -0.15 2.74; O 1.77 0.86 2.25; O -1.42 -1.45 -2.27; O -0.50 2.63 1.47; In -1.24 -2.09 1.90; O -0.50 1.34 -2.77; O -2.56 1.53 -1.15; O 3.15 -1.07 0.41; Ga -2.53 0.06 -2.38", "imaginary_wavenumber_cm⁻¹": 764}, "end": {"hydrogen_is": "one H on metal and a hydroxyl", "hydrogen": [{"nearest_O_Å": 0.989, "next_O_Å": 2.44, "between_those_O_Å": 3.06, "nearest_O's_metals": "Ga at 1.86 Å (4 O), Ga at 1.98 Å (5 O)", "other_H_Å": 1.614, "Bader_charge_e": 0.59}, {"nearest_O_Å": 2.511, "its_metals": "In at 1.81 Å (5 O)", "other_H_Å": 1.614, "Bader_charge_e": -0.44}]}, "end_over_the_start_eV": {"r²SCAN": 0.84, "HSE06": 0.81, "DD-PBE0": 0.84, "HISS": 0.92, "HSE06, relaxed": 0.8}, "barrier_eV": {"r²SCAN": 1.0, "HSE06": 1.05, "DD-PBE0": 1.12, "HISS": 1.26, "HSE06, relaxed": 1.06}, "barrier's_range_across_methods": {"eV": 0.26, "percent_of_their_mean": 24}, "zero-point_change_eV": -0.09, "other_saddles_that_slow_it": [{"over_r²SCAN's_highest_eV": {"r²SCAN": -0.02, "HSE06": -0.09, "DD-PBE0": -0.12, "HISS": -0.16}, "imaginary_wavenumber_cm⁻¹": 77, "zero-point_change_eV": 0.02, "prefactor_THz": {"100 °C": 1.7, "250 °C": 1.8, "400 °C": 1.7}}], "rates": {"100 °C": {"prefactor_THz": 190.0, "log10_of_the_rate_per_second": {"r²SCAN": -1.0, "HSE06": -0.9, "DD-PBE0": -1.5, "HISS": -3.0, "HSE06, relaxed": -0.9}, "range_in_decades": 2.1, "H's_rate_over_D's": 0.9}, "250 °C": {"prefactor_THz": 80.0, "log10_of_the_rate_per_second": {"r²SCAN": 2.8, "HSE06": 2.9, "DD-PBE0": 2.4, "HISS": 1.4, "HSE06, relaxed": 2.8}, "range_in_decades": 1.5, "H's_rate_over_D's": 1.1}, "400 °C": {"prefactor_THz": 48.0, "log10_of_the_rate_per_second": {"r²SCAN": 4.9, "HSE06": 4.9, "DD-PBE0": 4.6, "HISS": 3.8, "HSE06, relaxed": 4.9}, "range_in_decades": 1.1, "H's_rate_over_D's": 1.1}}, "notes": ["Its rates, and H's over D's (in r²SCAN), count the other saddle given too, while the barrier and the prefactor beside them are those of r²SCAN's highest alone. A height over it is from single points at both saddles, as the search left them, with spin tested only at a narrow gap. Relaxed HSE06 takes HSE06's."]}]}], "note_on_the_runs": "A run of rough relaxations has up to four, with the time of all and the steps of the longest.", "run_times": ["rough r²SCAN relaxations of a search, in our DFT code, 18 runs (182 atoms): 182 to 1,252 s each on 4 vCPUs (AMD EPYC, Intel Xeon).", "rough r²SCAN bands, with their saddles and descents, in our DFT code, 18 runs (182 atoms): 309 to 3,215 s each on 8 vCPUs (AMD EPYC, Intel Xeon).", "rough r²SCAN bands, with their saddles and descents, in our DFT code, 15 runs (182 atoms): 332 to 3,411 s each on 4 vCPUs (AMD EPYC, Intel Xeon).", "r²SCAN saddle search and single point, in our DFT code, 3 runs (182 atoms): 206 to 450 s each on 8 vCPUs (AMD EPYC, Intel Xeon).", "single points in HSE06, DD-PBE0, HISS, with the search for lower states, in our DFT code, 6 runs (182 atoms): 40 to 54 s each on one H100.", "HSE06 saddle search and single point, in our DFT code, 3 runs (182 atoms): 30 to 47 s each on one H100.", "r²SCAN relaxation and single point, in our DFT code, 3 runs (182 atoms): 165 to 521 s each on 8 vCPUs (AMD EPYC, Intel Xeon).", "HSE06 relaxation and single point, in our DFT code, 3 runs (182 atoms): 25 to 28 s each on one H100.", "the whole cell's rough r²SCAN force constants, by finite differences, in our DFT code, 6 runs (182 atoms): 199 to 259 s each on one H100.", "single points in r²SCAN, HSE06, DD-PBE0, HISS, with the search for lower states, in our DFT code, 4 runs (182 atoms): 40 to 47 s each on one H100."]}